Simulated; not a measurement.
{"formula": "Cu3SbTe4", "space_group": "Pmn2_1", "property": "Bader charges", "method": {"name": "r²SCAN+rVV10, with Bader's analysis of the density", "program": "our DFT code", "known_error": "In our tests on over 100 crystals, our DFT code's and VASP's mean charges of an element differed by 0.01 e in the median, and by about 0.3 e at most, in perchlorates, where our DFT code's match a calculation with all the electrons."}, "notes": ["A Bader charge is not an oxidation state: in a salt it's usually smaller, and in an alloy it also counts how the atoms share the space.", "Our own script averages the atoms' charges, and gives any maximum of the density on a bond between two like atoms of a non-metal or metalloid to those atoms.", "Electrons between the atoms, as in an electride, count as an atom's unless the density has a maximum there.", "The values leave out spin–orbit coupling."], "values": {"mean_charges_e": {"Cu": 0.2, "Sb": 0.48, "Te": -0.27}, "mean_basin_volumes_Å3": {"Cu": 16.7, "Sb": 29.5, "Te": 34.8}}, "structure": {"cell": {"a": 8.509, "b": 7.309, "c": 7.041}, "sites": [["Cu", "2a", 0, 0.1679, 0], ["Cu", "4b", 0.2496, 0.6692, 0.0023], ["Sb", "2a", 0, 0.8321, 0.5012], ["Te", "2a", 0, 0.1934, 0.6397], ["Te", "2a", 0, 0.8342, 0.0973], ["Te", "4b", 0.2285, 0.3477, 0.1419]], "relaxed_in": "r²SCAN+rVV10", "starting_structure": "a guess, made by putting other elements into another crystal's structure, and relaxing or resizing it with learned potentials"}, "ground_state": {"method": "r²SCAN+rVV10", "program": "our DFT code", "energy_above_hull_meV_per_atom": 39, "magnetic_order": "none"}, "notes_on_the_results": {"notes": ["The remaining notes are on the crystal's structure and ground state.", "Another structure of this formula, one built by analogy with a form of Cu₃SbSe₄, in space group I-42m, lies 11 meV per atom below the crystal."]}, "run_times": {"this_property": ["Our DFT code, r²SCAN+rVV10 single point with Bader charges (16 atoms, 200 k-points): 41 s on 16 vCPUs (AMD EPYC)."]}}